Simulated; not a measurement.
{"material": "Pnma Li₃PO₄(101) on I4₁/amd NbBO₄(100)", "family": "junctions of semiconductors and insulators", "design": {"substrate": "NbBO4", "film": "Li3PO4", "fit": 1}, "method": "One abrupt interface between two stoichiometric slabs in vacuum, at 0 K, with the film strained to the substrate. Indices are on the axes of each space group's standard setting. Each crystal was relaxed beforehand in r²SCAN+rVV10 in VASP. The learned potential PET-MAD ranked its faces and endings, and with D3 chose the arrangement, and but for magnetic metals and some other magnets set the film's thinning and inner displacements and each slab's far face, which DFT holds as they are. r²SCAN+rVV10 in our DFT code (PAW, 480 eV, dipole correction) relaxed up to 6 Å on each side of the interface, and the same atoms of each slab alone, for up to three pairs of endings. The values are those of the pair with the highest work of separation less the cost of its two cuts, which is the potential's less what the bare slabs gain in DFT. Band edges are those of the unstrained bulk crystals in HSE06, plus any spin–orbit shift from r²SCAN in VASP, lined up by the atoms' potentials in each slab's middle, and followed to the interface along any field there.", "check_against_measurements": {"summary": "The valence offsets were compared with published measurements on 103 pairs, whatever face was measured, and the conduction offsets on 40, many of them derived from measured gaps. They were 0.91 and 0.93 eV off (root mean square). Half of the valence offsets were within 0.38 eV, but 19 missed by over 1 eV, and the worst by 3.9 eV. Sorted afterwards, those with a face that is said to be made neutral by a partly filled plane, or with a warning of a field, did no better than predicting no change, and those with a gap of over 6 eV were about 1.2 eV off. The work and the dipole are unchecked. About a fifth of the library was added after this comparison: most of its magnets, ordered alloys and semimetals, every crystal of over 24 atoms, and those with Pr, Nd or a noble gas.", "properties": {"valence offset": {"bar": "missed, with a mean error in a change of 0.92 eV, against a bar of 0.35 and 1.76 for predicting no change", "least_change_taken_as_resolved": "0.95 eV"}, "conduction offset": {"bar": "missed, with a mean error in a change of 0.70 eV, against a bar of 0.35 and 1.42 for predicting no change", "least_change_taken_as_resolved": "0.95 eV"}}}, "warnings": ["Only those faces of Li₃PO₄ that have small cells were tried, so it may have one of lower energy.", "Nothing tests how far the two crystals would react in time, or whether this interface could be grown. Other faces, endings or oxygen contents can give very different values."], "caution": "Some of these results are doubtful; see the notes after them.", "substrate": {"formula": "NbBO4", "space_group": "I4_1/amd", "lattice_lengths_A": [6.216, 6.216, 5.482], "face": "(100)", "cells_in_the_ending": 1, "outer_planes_before_relaxing": "O₂, Nb₂B₂O₄ at 1.1 Å, O₂ at 2.2 Å", "on_the_relaxed_bare_face": "each element's outermost atom lies at a depth of 0.0 Å for O, 1.0 Å for B and 1.1 Å for Nb", "hse06_gap_eV": 4.3, "r2scan_rvv10_gap_without_spin_orbit_coupling_eV": 3.18, "spin_orbit_coupling_included": true, "bare_ionisation_energy_eV": 8.84, "bare_electron_affinity_eV": 4.53}, "film": {"formula": "Li3PO4", "space_group": "Pnma", "lattice_lengths_A": [10.405, 6.064, 4.876], "face": "(101)", "cells_in_the_ending": 1, "outer_planes_before_relaxing": "Li₂, O₂ at 0.3 Å, LiO at 0.8 Å, LiPO₂ at 1.3 Å (the cut goes through a plane of Li₄O₂, and leaves it partly filled, with Li₂)", "on_the_relaxed_bare_face": "each element's outermost atom lies at a depth of 0.0 Å for O, 0.2 Å for Li and 0.8 Å for P", "note": "The lattice lengths are the unstrained crystal's, and the bare levels the strained film's.", "hse06_gap_eV": 7.96, "r2scan_rvv10_gap_without_spin_orbit_coupling_eV": 6.7, "spin_orbit_coupling_included": false, "bare_ionisation_energy_eV": 7.74, "bare_electron_affinity_eV": -0.23}, "fit": "1 cell of Li₃PO₄(101) on 2 of NbBO₄(100), with [010] along [010], in 68.2 Å² and 272 atoms; the film is strained by +2.5% and −4.6% in the plane and +0.7% along its normal", "values": {"valence_offset_eV": -0.09, "conduction_offset_eV": 3.58, "work_of_separation_J_per_m2": 1.32, "shortest_distance_across_A": 1.79, "interface_dipole_eV": -1.19, "alignment": "between types I and II, as the two valence edges are nearly level"}, "standard_errors": {}, "definitions": {"valence_offset_eV": "The film's valence edge less the substrate's.", "conduction_offset_eV": "The film's conduction edge less the substrate's.", "work_of_separation_J_per_m2": "The energy to part the interface into two relaxed slabs, with the film still strained.", "shortest_distance_across_A": "The shortest distance between an atom of the substrate and one of the film.", "interface_dipole_eV": "How far joining raises the film's levels against the substrate's, from where a common vacuum level puts them."}, "search": ["the learned potential PET-MAD, with D3's dispersion, relaxed 32 placings, and has a work of separation of 1.36 J/m² for this one", "NbBO₄ ends, before relaxing and in one cell of its face, in O₂, Nb₂B₂O₄ at 1.1 Å, O₂ at 2.2 Å", "Li₃PO₄ ends, before relaxing and in one cell of its face, in Li₂, O₂ at 0.3 Å, LiO at 0.8 Å, LiPO₂ at 1.3 Å (the cut goes through a plane of Li₄O₂, and leaves it partly filled, with Li₂)"], "other_endings": [], "bonding": "shortest distance across 1.79 Å (Li–O, the film's atom first); contacts within 1.17 times their covalent radii and 0.7 Å of both atoms' shortest: Li–O 8.8 per nm² at 1.79–2.09 Å, O–Nb 4.4 per nm² at 2.08–2.51 Å, Li–B 1.5 per nm² at 2.46 Å", "structure": {"cell_A": [[0.0, 6.216, 0.0], [-10.964, 0.0, 0.0], [0.0, 0.0, 50.4]], "symbols": "O O Nb Nb B B O O O O O O O O Nb Nb B B O O O O O O O O Nb Nb B B O O O O O O O O Nb Nb B B O O O O O O O O Nb Nb B B O O O O O O O O Nb Nb B B O O O O O O O O Nb Nb B B O O O O O O O O Nb Nb B B O O O O O O O O Nb Nb B B O O O O O O O O Nb Nb B B O O O O O O O O Nb Nb B B O O O O O O O O Nb Nb B B O O O O O O Li Li O O Li O P O Li O Li Li O O P O O P O O Li Li O Li O P O Li O O Li Li Li Li O O Li O P O Li O Li Li O O P O O P O O Li Li O Li O P O Li O O Li Li Li Li O O Li O P O Li O Li Li O O P O O P O O Li Li O Li O P O Li O O Li Li Li Li O O Li O P O Li O Li Li O O P O O P O O Li Li O Li O P O Li O O Li Li", "substrate_atoms": 144, "positions_from_the_learned_potential_A": [[-1.08, 3.11, 7.32], [-0.29, 0.0, 7.32], [-4.2, 6.21, 8.44], [-2.65, 3.11, 8.44], [-5.5, 3.1, 8.28], [-1.35, 6.21, 8.28], [-4.49, 2.02, 8.27], [-2.36, 1.08, 8.27], [-4.49, 4.19, 8.26], [-2.36, 5.13, 8.26], [-0.47, 6.21, 9.54], [-0.9, 3.11, 9.54], [-3.71, 6.21, 10.4], [-3.14, 3.11, 10.4], [-1.36, 3.11, 11.52], [-5.49, 0.0, 11.52], [-2.75, 6.22, 11.52], [-4.11, 3.11, 11.52], [-1.79, 5.1, 11.53], [-5.06, 4.22, 11.53], [-1.79, 1.11, 11.52], [-5.06, 2.0, 11.53], [-3.15, 3.11, 12.63], [-3.7, 0.0, 12.63], [-0.96, 3.11, 13.51], [-0.41, 0.0, 13.51], [-4.11, 0.0, 14.62], [-2.74, 3.11, 14.62], [-5.48, 3.11, 14.62], [-1.37, 0.0, 14.62], [-4.52, 2.0, 14.62], [-2.33, 1.11, 14.62], [-4.52, 4.22, 14.62], [-2.33, 5.11, 14.62], [-0.41, 0.0, 15.74], [-0.96, 3.11, 15.74], [-3.7, 0.0, 16.62], [-3.15, 3.11, 16.62], [-1.37, 3.11, 17.73], [-5.48, 0.0, 17.73], [-2.74, 0.0, 17.73], [-4.11, 3.11, 17.73], [-1.78, 5.11, 17.73], [-5.07, 4.22, 17.73], [-1.78, 1.11, 17.73], [-5.07, 2.0, 17.73], [-3.15, 3.11, 18.84], [-3.7, 0.0, 18.84], [-0.96, 3.11, 19.73], [-0.41, 0.0, 19.73], [-4.09, 6.21, 20.83], [-2.74, 3.11, 20.83], [-5.48, 3.1, 20.84], [-1.36, 0.0, 20.86], [-4.52, 1.99, 20.84], [-2.32, 1.11, 20.84], [-4.53, 4.22, 20.84], [-2.32, 5.1, 20.83], [-0.42, 0.01, 21.98], [-0.97, 3.11, 21.97], [-3.65, 6.16, 22.85], [-3.15, 3.14, 22.82], [-1.44, 3.11, 23.97], [-5.43, 6.15, 23.92], [-2.78, 0.02, 24.04], [-4.09, 3.06, 23.97], [-1.76, 5.15, 24.17], [-5.08, 4.16, 23.95], [-1.8, 1.13, 24.01], [-5.04, 1.94, 23.9], [-3.14, 3.07, 25.06], [-3.75, 6.19, 25.11], [-6.57, 3.11, 7.32], [-5.77, 0.0, 7.32], [-9.68, 6.21, 8.44], [-8.14, 3.11, 8.44], [-0.02, 3.1, 8.28], [-6.83, 6.21, 8.28], [-9.97, 2.02, 8.27], [-7.84, 1.08, 8.27], [-9.98, 4.19, 8.26], [-7.84, 5.13, 8.26], [-5.95, 6.21, 9.54], [-6.39, 3.11, 9.54], [-9.2, 6.21, 10.4], [-8.62, 3.11, 10.4], [-6.84, 3.11, 11.52], [-0.01, 0.0, 11.52], [-8.23, 6.22, 11.52], [-9.59, 3.11, 11.52], [-7.28, 5.1, 11.53], [-10.54, 4.22, 11.53], [-7.28, 1.11, 11.52], [-10.54, 2.0, 11.53], [-8.64, 3.11, 12.63], [-9.18, 0.0, 12.63], [-6.44, 3.11, 13.51], [-5.89, 0.0, 13.51], [-9.59, 0.0, 14.62], [-8.22, 3.11, 14.62], [0.0, 3.11, 14.62], [-6.85, 0.0, 14.62], [-10.01, 2.0, 14.62], [-7.81, 1.11, 14.62], [-10.01, 4.22, 14.62], [-7.81, 5.11, 14.62], [-5.89, 0.0, 15.74], [-6.44, 3.11, 15.74], [-9.18, 0.0, 16.62], [-8.64, 3.11, 16.62], [-6.85, 3.11, 17.73], [0.0, 0.0, 17.73], [-8.22, 0.0, 17.73], [-9.59, 3.11, 17.73], [-7.26, 5.11, 17.73], [-10.55, 4.22, 17.73], [-7.26, 1.11, 17.73], [-10.55, 2.0, 17.73], [-8.64, 3.11, 18.84], [-9.18, 0.0, 18.84], [-6.44, 3.11, 19.73], [-5.89, 0.0, 19.73], [-9.61, 0.0, 20.83], [-8.23, 3.1, 20.84], [-0.0, 3.11, 20.85], [-6.85, 6.21, 20.83], [-10.02, 2.0, 20.82], [-7.8, 1.11, 20.82], [-10.02, 4.22, 20.85], [-7.8, 5.1, 20.85], [-5.85, 0.01, 21.94], [-6.45, 3.07, 21.94], [-9.17, 0.11, 22.76], [-8.68, 3.05, 22.82], [-6.9, 3.08, 23.92], [-10.88, 0.07, 24.02], [-8.21, 0.0, 23.85], [-9.59, 3.18, 23.98], [-7.26, 5.09, 23.75], [-10.59, 4.26, 23.97], [-7.2, 1.07, 24.02], [-10.58, 2.08, 24.08], [-8.65, 3.29, 25.04], [-9.12, 6.19, 24.94], [-9.52, 3.25, 42.86], [-5.19, 2.25, 42.5], [-0.07, 2.12, 42.96], [-0.19, 5.7, 43.08], [-0.91, 3.94, 42.78], [-6.13, 3.73, 42.27], [-0.5, 0.76, 42.32], [-2.02, 0.82, 42.01], [-7.75, 0.52, 42.07], [-5.89, 0.64, 41.98], [-2.7, 2.14, 41.03], [-2.93, 5.52, 41.52], [-8.26, 2.43, 41.73], [-8.37, 4.9, 41.85], [-7.43, 3.73, 41.49], [-2.03, 3.89, 41.26], [-10.74, 0.69, 40.92], [-5.3, 0.66, 40.57], [-4.45, 1.98, 40.47], [-4.38, 5.66, 40.35], [-9.73, 2.17, 40.43], [-9.74, 5.36, 40.55], [-7.07, 3.81, 39.98], [-5.14, 3.85, 40.19], [-10.76, 3.79, 40.06], [-1.31, 3.84, 39.88], [-6.38, 0.68, 39.48], [-0.96, 0.67, 39.43], [-1.8, 2.53, 39.19], [-1.73, 5.07, 39.06], [-7.29, 2.27, 38.96], [-7.3, 5.33, 38.94], [-3.63, 2.23, 38.65], [-3.57, 5.38, 38.64], [-9.1, 1.96, 38.61], [-9.11, 5.64, 38.63], [-9.75, 3.8, 38.29], [-4.48, 3.81, 38.13], [-9.52, 0.69, 37.84], [-0.08, 0.7, 37.67], [-5.79, 0.71, 37.58], [-3.89, 0.7, 37.57], [-1.05, 2.27, 37.25], [-1.05, 5.34, 37.26], [-6.46, 2.54, 37.25], [-6.46, 5.09, 37.24], [-5.6, 3.81, 37.08], [-0.04, 3.81, 36.77], [-8.85, 0.69, 36.45], [-3.29, 0.69, 36.15], [-2.43, 1.96, 35.98], [-2.43, 5.63, 35.99], [-7.84, 2.23, 35.98], [-7.84, 5.38, 35.97], [-5.0, 3.81, 35.66], [-3.1, 3.8, 35.65], [-8.81, 3.8, 35.56], [-10.33, 3.81, 35.38], [-4.41, 0.7, 35.1], [-10.07, 0.71, 34.96], [-10.75, 2.55, 34.61], [-10.77, 5.09, 34.62], [-5.31, 2.28, 34.55], [-5.3, 5.32, 34.55], [-1.6, 2.22, 34.24], [-1.61, 5.39, 34.24], [-7.13, 1.95, 34.17], [-7.12, 5.63, 34.16], [-7.81, 3.79, 33.83], [-2.51, 3.8, 33.69], [-7.54, 0.69, 33.4], [-9.07, 0.7, 33.22], [-3.82, 0.71, 33.14], [-1.92, 0.7, 33.13], [-10.04, 2.27, 32.81], [-10.04, 5.34, 32.81], [-4.48, 2.54, 32.8], [-4.48, 5.09, 32.8], [-3.62, 3.81, 32.63], [-9.03, 3.81, 32.33], [-6.87, 0.69, 32.01], [-1.32, 0.69, 31.71], [-0.46, 1.96, 31.54], [-0.46, 5.63, 31.54], [-5.87, 2.23, 31.54], [-5.87, 5.38, 31.53], [-3.02, 3.81, 31.21], [-1.13, 3.8, 31.2], [-6.83, 3.82, 31.13], [-8.35, 3.84, 30.95], [-2.42, 0.68, 30.63], [-8.11, 0.76, 30.57], [-8.81, 2.59, 30.17], [-8.78, 5.14, 30.25], [-3.27, 2.3, 30.07], [-3.28, 5.29, 30.03], [-10.63, 2.15, 29.73], [-10.6, 5.32, 29.73], [-5.11, 2.03, 29.85], [-5.1, 5.72, 29.77], [-5.68, 3.85, 29.4], [-0.53, 3.74, 29.17], [-5.48, 0.8, 29.02], [-7.01, 0.79, 28.75], [-1.9, 0.69, 28.64], [-0.07, 0.6, 28.63], [-8.12, 2.33, 28.44], [-8.04, 5.4, 28.57], [-2.49, 2.5, 28.28], [-2.34, 5.06, 28.02], [-1.56, 3.7, 28.03], [-7.14, 3.89, 28.0], [-4.79, 0.89, 27.65], [-10.25, 0.42, 27.31], [-9.34, 1.63, 27.19], [-9.48, 5.31, 27.41], [-3.79, 2.38, 26.85], [-3.97, 5.59, 26.98], [-0.91, 3.57, 26.62], [-9.99, 3.34, 26.65], [-4.73, 3.97, 27.44], [-6.12, 4.05, 26.87], [-0.32, 0.3, 26.12], [-6.64, 1.02, 26.73], [-6.34, 2.85, 25.91], [-6.38, 5.39, 26.12], [-1.71, 5.26, 26.15], [-8.35, 4.95, 25.97]], "relaxed_positions_A": [[-1.08, 3.11, 7.32], [-0.29, 0.0, 7.32], [-4.2, 6.21, 8.44], [-2.65, 3.11, 8.44], [-5.5, 3.1, 8.28], [-1.35, 6.21, 8.28], [-4.49, 2.02, 8.27], [-2.36, 1.08, 8.27], [-4.49, 4.19, 8.26], [-2.36, 5.13, 8.26], [-0.47, 6.21, 9.54], [-0.9, 3.11, 9.54], [-3.71, 6.21, 10.4], [-3.14, 3.11, 10.4], [-1.36, 3.11, 11.52], [-5.49, 0.0, 11.52], [-2.75, 6.22, 11.52], [-4.11, 3.11, 11.52], [-1.79, 5.1, 11.53], [-5.06, 4.22, 11.53], [-1.79, 1.11, 11.52], [-5.06, 2.0, 11.53], [-3.15, 3.11, 12.63], [-3.7, 0.0, 12.63], [-0.96, 3.11, 13.51], [-0.41, 0.0, 13.51], [-4.11, 0.0, 14.62], [-2.74, 3.11, 14.62], [-5.48, 3.11, 14.62], [-1.37, 0.0, 14.62], [-4.52, 2.0, 14.62], [-2.33, 1.11, 14.62], [-4.52, 4.22, 14.62], [-2.33, 5.11, 14.62], [-0.41, 0.0, 15.74], [-0.96, 3.11, 15.74], [-3.7, 0.0, 16.62], [-3.15, 3.11, 16.62], [-1.37, 3.11, 17.73], [-5.48, 0.0, 17.73], [-2.74, 0.0, 17.73], [-4.11, 3.11, 17.73], [-1.78, 5.11, 17.73], [-5.07, 4.22, 17.73], [-1.78, 1.11, 17.73], [-5.07, 2.0, 17.73], [-3.15, 3.11, 18.84], [-3.7, 0.0, 18.84], [-0.96, 3.11, 19.73], [-0.41, 0.0, 19.73], [-4.1, 6.21, 20.84], [-2.74, 3.11, 20.83], [-5.48, 3.1, 20.84], [-1.36, 0.0, 20.86], [-4.52, 1.99, 20.84], [-2.32, 1.11, 20.85], [-4.53, 4.21, 20.84], [-2.32, 5.1, 20.84], [-0.42, 0.01, 21.98], [-0.98, 3.11, 21.97], [-3.66, 6.17, 22.85], [-3.15, 3.13, 22.82], [-1.44, 3.11, 23.96], [-5.43, 6.15, 23.93], [-2.77, 0.02, 24.04], [-4.09, 3.06, 23.97], [-1.76, 5.15, 24.17], [-5.09, 4.16, 23.95], [-1.79, 1.13, 24.01], [-5.05, 1.95, 23.91], [-3.13, 3.08, 25.05], [-3.75, 6.19, 25.11], [-6.57, 3.11, 7.32], [-5.77, 0.0, 7.32], [-9.68, 6.21, 8.44], [-8.14, 3.11, 8.44], [-0.02, 3.1, 8.28], [-6.83, 6.21, 8.28], [-9.97, 2.02, 8.27], [-7.84, 1.08, 8.27], [-9.98, 4.19, 8.26], [-7.84, 5.13, 8.26], [-5.95, 6.21, 9.54], [-6.39, 3.11, 9.54], [-9.2, 6.21, 10.4], [-8.62, 3.11, 10.4], [-6.84, 3.11, 11.52], [-0.01, 0.0, 11.52], [-8.23, 6.22, 11.52], [-9.59, 3.11, 11.52], [-7.28, 5.1, 11.53], [-10.54, 4.22, 11.53], [-7.28, 1.11, 11.52], [-10.54, 2.0, 11.53], [-8.64, 3.11, 12.63], [-9.18, 0.0, 12.63], [-6.44, 3.11, 13.51], [-5.89, 0.0, 13.51], [-9.59, 0.0, 14.62], [-8.22, 3.11, 14.62], [0.0, 3.11, 14.62], [-6.85, 0.0, 14.62], [-10.01, 2.0, 14.62], [-7.81, 1.11, 14.62], [-10.01, 4.22, 14.62], [-7.81, 5.11, 14.62], [-5.89, 0.0, 15.74], [-6.44, 3.11, 15.74], [-9.18, 0.0, 16.62], [-8.64, 3.11, 16.62], [-6.85, 3.11, 17.73], [0.0, 0.0, 17.73], [-8.22, 0.0, 17.73], [-9.59, 3.11, 17.73], [-7.26, 5.11, 17.73], [-10.55, 4.22, 17.73], [-7.26, 1.11, 17.73], [-10.55, 2.0, 17.73], [-8.64, 3.11, 18.84], [-9.18, 0.0, 18.84], [-6.44, 3.11, 19.73], [-5.89, 0.0, 19.73], [-9.61, 0.0, 20.83], [-8.23, 3.1, 20.84], [-0.0, 3.11, 20.85], [-6.85, 6.21, 20.83], [-10.02, 2.0, 20.82], [-7.8, 1.11, 20.82], [-10.02, 4.22, 20.85], [-7.8, 5.1, 20.85], [-5.85, 0.01, 21.95], [-6.45, 3.07, 21.94], [-9.18, 0.1, 22.77], [-8.68, 3.05, 22.82], [-6.9, 3.08, 23.92], [-10.88, 0.06, 24.01], [-8.21, 0.0, 23.86], [-9.59, 3.17, 23.98], [-7.26, 5.09, 23.75], [-10.6, 4.25, 23.97], [-7.2, 1.07, 24.02], [-10.59, 2.07, 24.08], [-8.65, 3.28, 25.04], [-9.12, 6.2, 24.94], [-9.52, 3.25, 42.89], [-5.19, 2.25, 42.52], [-0.07, 2.12, 42.99], [-0.18, 5.7, 43.11], [-0.9, 3.94, 42.81], [-6.13, 3.74, 42.3], [-0.49, 0.77, 42.35], [-2.02, 0.82, 42.04], [-7.75, 0.53, 42.1], [-5.88, 0.64, 42.01], [-2.7, 2.14, 41.06], [-2.93, 5.53, 41.55], [-8.26, 2.43, 41.76], [-8.37, 4.9, 41.88], [-7.43, 3.73, 41.52], [-2.03, 3.9, 41.28], [-10.73, 0.69, 40.95], [-5.3, 0.66, 40.6], [-4.45, 1.98, 40.5], [-4.37, 5.67, 40.38], [-9.72, 2.18, 40.46], [-9.74, 5.36, 40.58], [-7.07, 3.81, 40.01], [-5.14, 3.86, 40.21], [-10.75, 3.79, 40.09], [-1.31, 3.84, 39.91], [-6.38, 0.69, 39.51], [-0.95, 0.67, 39.46], [-1.79, 2.53, 39.22], [-1.72, 5.07, 39.09], [-7.29, 2.27, 38.99], [-7.29, 5.33, 38.97], [-3.63, 2.23, 38.68], [-3.56, 5.38, 38.67], [-9.1, 1.96, 38.63], [-9.11, 5.65, 38.66], [-9.75, 3.81, 38.32], [-4.47, 3.81, 38.16], [-9.52, 0.69, 37.87], [-0.08, 0.71, 37.69], [-5.79, 0.71, 37.61], [-3.89, 0.7, 37.6], [-1.05, 2.27, 37.28], [-1.05, 5.34, 37.29], [-6.45, 2.55, 37.27], [-6.45, 5.09, 37.27], [-5.6, 3.82, 37.11], [-0.04, 3.81, 36.8], [-8.84, 0.7, 36.48], [-3.29, 0.69, 36.18], [-2.43, 1.96, 36.01], [-2.43, 5.64, 36.01], [-7.84, 2.24, 36.01], [-7.84, 5.39, 36.0], [-4.99, 3.81, 35.69], [-3.1, 3.8, 35.68], [-8.81, 3.8, 35.59], [-10.33, 3.82, 35.41], [-4.41, 0.71, 35.12], [-10.06, 0.71, 34.99], [-10.75, 2.55, 34.64], [-10.76, 5.09, 34.65], [-5.31, 2.28, 34.58], [-5.3, 5.33, 34.57], [-1.6, 2.23, 34.27], [-1.61, 5.4, 34.27], [-7.12, 1.96, 34.2], [-7.11, 5.64, 34.19], [-7.81, 3.8, 33.85], [-2.5, 3.81, 33.72], [-7.54, 0.69, 33.43], [-9.07, 0.71, 33.25], [-3.81, 0.71, 33.16], [-1.92, 0.7, 33.16], [-10.04, 2.27, 32.84], [-10.04, 5.34, 32.84], [-4.48, 2.55, 32.83], [-4.48, 5.09, 32.83], [-3.62, 3.82, 32.66], [-9.03, 3.81, 32.36], [-6.87, 0.7, 32.04], [-1.31, 0.69, 31.73], [-0.46, 1.96, 31.57], [-0.46, 5.64, 31.57], [-5.86, 2.24, 31.56], [-5.86, 5.39, 31.56], [-3.02, 3.81, 31.24], [-1.12, 3.8, 31.23], [-6.83, 3.82, 31.14], [-8.35, 3.84, 30.98], [-2.41, 0.68, 30.65], [-8.11, 0.76, 30.59], [-8.81, 2.59, 30.19], [-8.78, 5.14, 30.27], [-3.27, 2.31, 30.08], [-3.28, 5.29, 30.05], [-10.63, 2.15, 29.75], [-10.61, 5.32, 29.75], [-5.12, 2.03, 29.87], [-5.11, 5.73, 29.78], [-5.68, 3.85, 29.42], [-0.54, 3.74, 29.19], [-5.48, 0.8, 29.04], [-7.01, 0.8, 28.76], [-1.9, 0.69, 28.65], [-0.06, 0.6, 28.64], [-8.13, 2.34, 28.45], [-8.04, 5.4, 28.58], [-2.48, 2.5, 28.28], [-2.34, 5.05, 28.02], [-1.55, 3.7, 28.04], [-7.13, 3.9, 28.01], [-4.79, 0.9, 27.67], [-10.25, 0.42, 27.31], [-9.34, 1.63, 27.19], [-9.48, 5.3, 27.41], [-3.79, 2.38, 26.85], [-3.96, 5.6, 26.98], [-0.89, 3.57, 26.63], [-9.98, 3.33, 26.65], [-4.73, 3.98, 27.44], [-6.11, 4.06, 26.88], [-0.32, 0.3, 26.12], [-6.64, 1.03, 26.73], [-6.35, 2.87, 25.91], [-6.38, 5.4, 26.13], [-1.71, 5.25, 26.15], [-8.35, 4.95, 25.96]], "largest_force_eV_per_A": 0.039}, "notes_on_the_results": {"warnings": ["Li₃PO₄'s bare levels, and so the dipole, are those of its partly filled plane, and may be far from a real surface's. So may the line-up, where the crystals hardly bond."]}, "run_times": ["structure search with the learned potential PET-MAD and D3 (272 atoms): 1,587 s on 16 vCPUs (AMD EPYC).", "r²SCAN+rVV10 potentials and edges of a bulk crystal in our DFT code, 2 runs (12 to 32 atoms): 6 to 7 s each on 16 vCPUs (AMD EPYC).", "HSE06 band edges of a bulk crystal in our DFT code (12 atoms): 11 s on 16 vCPUs (AMD EPYC).", "HSE06 band edges of a bulk crystal in our DFT code (32 atoms): 6 s on 60 vCPUs (AMD EPYC).", "r²SCAN+rVV10 relaxation of a slab in our DFT code, 3 runs (128 to 272 atoms): 150 to 549 s each on 16 vCPUs (Intel Xeon).", "r²SCAN+rVV10 single point of a slab in our DFT code, 3 runs (128 to 272 atoms): 57 to 432 s each on 16 vCPUs (Intel Xeon)."]}